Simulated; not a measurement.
{"formula": "Y2Mg15Zn2", "space_group": "R-3m", "property": "plasma frequency and Fermi velocity", "method": {"name": "r²SCAN", "program": "The DFT code and BoltzTraP2 26.3.1", "known_error": "In our tests on 28 metals, its plasma frequencies missed the measured ones by 13% in the median and were mostly too high, most of all in the magnets Fe and FeSn, at 1.7 and 2.6 times the measured."}, "notes": ["BoltzTraP2 interpolated the bands from 1008 irreducible k-points. The sums over the Fermi surface are at 300 K, without spin–orbit coupling. The plasma frequency is Drude's, unscreened. All electrons are taken to have one mean free path λ, which isn't calculated. Correlations that make electrons heavier are left out."], "structure": {"cell": {"a": 10.017, "c": 15.003}, "sites": [["Y", "6c", 0, 0, 0.3196], ["Mg", "9d", 0.5, 0, 0.5], ["Mg", "18f", 0.3003, 0, 0], ["Mg", "18h", 0.1647, 0.8353, 0.4857], ["Zn", "6c", 0, 0, 0.0938]], "relaxed_in": "r²SCAN", "starting_structure": "a guess, made by putting other elements into a known structure and scaling its cell"}, "values": {"plasma_frequency_eV": 3.29, "rms_fermi_velocity_1e5_m_per_s": 5.09, "resistivity_times_mean_free_path_1e-16_ohm_m2": 24.9, "lowest_plasma_frequency_eV": 3.18, "highest_plasma_frequency_eV": 3.5, "resistivity_times_mean_free_path_along_best_axis_1e-16_ohm_m2": 22.4, "resistivity_times_mean_free_path_along_worst_axis_1e-16_ohm_m2": 26.3}, "ground_state": {"method": "r²SCAN", "program": "dft", "energy_above_hull_meV_per_atom": 94, "magnetic_order": "none"}, "notes_on_the_results": {"notes": ["The plasma frequency is 3.18 eV in the ab plane and 3.50 along c, with a root mean square of 3.29. On their own k-mesh, these sums have 0.36 states per eV and atom at the Fermi level.", "The resistivity times λ is 26.3 × 10⁻¹⁶ Ω m² in the ab plane and 22.4 along c, with a harmonic mean of 24.9."]}, "run_times": {"this_property": ["r²SCAN single point with band energies, 7 runs (19 atoms, 5×5×5 k-mesh): from 14 s (bands at 26 k-points) to 1.9 min (bands at 1,008 k-points) on 16 vCPUs (Intel Xeon), summing to 5.8 min.", "BoltzTraP2, band interpolation and Boltzmann transport, 4 runs (19 atoms): from 2 s (6 bands, 26 irreducible k-points) to 8 s (7 bands, 1,008 irreducible k-points) on 4 vCPUs (AMD EPYC), summing to 17 s.", "Together these used 94 vCPU-minutes."]}}